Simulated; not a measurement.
{"series": "Adsorption of NH3 on bare silicides and aluminides, beyond DFT", "what_changes": "the compound", "about": "These values are gathered from the members' own records, and the series may have further members that aren't given here. A pair of members is compared in the methods that have both. The methods disagree on it if two put it in opposite orders, each by more than any stated margin, and it's otherwise too close to tell if one is within that margin. Signs are counted likewise. A percentage is null where the mean size is within the margin. Agreement between methods doesn't show that they're right.", "quantities": [{"quantity": "adsorption energy, in eV", "methods_and_checks": ["Plane-wave PAW DFT, with one adsorbate in a periodic slab's cell. A learned potential proposed the poses, r²SCAN+rVV10 relaxed the best, and the other functionals took its lowest structure, which they relaxed again on metals and left as it was elsewhere, so another form may be lower in them. Each value is for the lowest structure found in which the adsorbate stays whole, counted from the clean slab and the free adsorbate, and is negative for binding. A member that reacted in every start, or in effect in its lowest structure, is missing. Reactions weren't searched for and no barrier was calculated, so a member with no remark on a lower product may be only metastable too. Members can also differ in their cell, as each one's coverage shows, and unlike surfaces in their slab's thickness and in how fully they're ended. The methods beyond DFT are single points on r²SCAN+rVV10's structures. The RPA takes the whole slab and PBEsol's orbitals, and rSE adds renormalised single excitations. A CCSD(T)-corrected value is RPA+rSE's on the slab, or failing that r²SCAN+rVV10's, plus CCSD(T)'s difference from it on a capped cluster."], "members": [{"member": "bare C54-TiSi₂(001)", "note": "0.6 per nm²; N bonded to the surface's Ti at 2.24 Å; counted from a metastable form of the clean slab; in r²SCAN+rVV10 its class is unchecked against measurements; in RPA its class is unchecked against measurements", "RPA": -1.19, "r²SCAN+rVV10": -1.36, "rev-vdW-DF2": -1.28, "RPBE": -0.85}, {"member": "bare NiSi(010), in the setting Pnma, whose b is the shortest axis", "note": "0.9 per nm²; N bonded to the surface's Si at 1.95 Å; counted from a metastable form of the clean slab; in r²SCAN+rVV10 its class is unchecked against measurements; in RPA its class is unchecked against measurements", "RPA": -1.1, "r²SCAN+rVV10": -1.31, "rev-vdW-DF2": -1.13, "vdW-DF2": -0.74, "RPBE": -0.7}], "agreement": {"margin": 0.05, "all methods": {"on_each_member's_sign": {"agree": 2, "disagree": 0}, "on_each_pair's_order": {"agree": 0, "disagree": 0, "too_close_to_tell": 1}}, "r²SCAN+rVV10 against RPA": {"on_each_member's_sign": {"agree": 2, "disagree": 0}, "on_each_pair's_order": {"agree": 0, "disagree": 0, "too_close_to_tell": 1}, "mean_difference": -0.19, "mean_absolute_difference_as_percent_of_the_mean_size": 16.6, "mean_absolute_difference_in_changes_between_members_as_percent_of_their_mean_size": 44.4}, "rev-vdW-DF2 against RPA": {"on_each_member's_sign": {"agree": 2, "disagree": 0}, "on_each_pair's_order": {"agree": 1, "disagree": 0}, "mean_difference": -0.06, "mean_absolute_difference_as_percent_of_the_mean_size": 5.2, "mean_absolute_difference_in_changes_between_members_as_percent_of_their_mean_size": 66.7}, "RPBE against RPA": {"on_each_member's_sign": {"agree": 2, "disagree": 0}, "on_each_pair's_order": {"agree": 1, "disagree": 0}, "mean_difference": 0.37, "mean_absolute_difference_as_percent_of_the_mean_size": 32.3, "mean_absolute_difference_in_changes_between_members_as_percent_of_their_mean_size": 66.7}}}]}